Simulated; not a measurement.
{"formula": "SrZrSi3O9", "space_group": "P-6c2", "property": "orbital make-up of the electronic states", "method": {"name": "r²SCAN, with Löwdin's projections of the states", "program": "our DFT code", "known_error": "In our tests on 61 crystals, our DFT code and VASP agreed within 0.05 eV on a centre and 1 point on a share nine times in ten, but another choice of orbitals often changes a share by 10 to 60% of itself, and typically moves a centre by 0.1 eV, or by 0.3 for an early metal's d and 0.7 for a metal's p."}, "notes": ["Our DFT code projects the states on free atoms' orbitals, made orthogonal by Löwdin's method, and our own script averages over energy, so counts and shares are approximate.", "A shell's centre is the mean energy of the middle 80% of its filled states, over all its element's atoms, and its marks are the means around their 10% and 90% points. Its count includes its share of the bonds, so a formally empty shell has one too.", "What a shell has below the lowest energy that is counted, as in the 2s bands of N, O and F, is left out, so its count can be short.", "Energies are from the valence-band top, and states are counted down to −12 eV. A shell may have gaps between its marks, so its centre is a mean and needn't be a level. Weight in a distant band can pull a mark far out, and the centre too.", "The shares of the highest filled and the lowest empty state are means over any states that are degenerate with them. Those within 0.3 eV can differ, since a flatter band nearby can outweigh that state.", "The rest of the states lies in shells that aren't named, such as most elements' outer s, or in no orbital, as between the atoms. At the lowest empty state it is so large that the named shells are a poor description. Most metals' empty p shells aren't projected on, so their neighbours' counts and shares take in part of that weight.", "The empty d shell of Sr is projected on for the shares, and not for the counts.", "The d shell of Sr is wide enough to take in part of the neighbours' states, so its weight in the filled states can be too high.", "The remaining notes are on the crystal's structure and ground state.", "The gap in r²SCAN is typically 20 to 30% too narrow, by our tests."], "values": {"filled_shells": {"Zr 4d": {"electrons_per_atom": 1.7, "centre_eV": -3.24, "lower_mark_eV": -5.0, "upper_mark_eV": -1.2}, "Si 3p": {"electrons_per_atom": 0.9, "centre_eV": -4.2, "lower_mark_eV": -6.4, "upper_mark_eV": -1.9}, "O 2p": {"electrons_per_atom": 5.1, "centre_eV": -2.43, "lower_mark_eV": -5.6, "upper_mark_eV": -0.6}}, "shares_within_0.3_eV_of_the_valence_band_top_percent": {"O 2p": 98, "Zr 4d": 1, "the rest": 1}, "shares_within_0.3_eV_of_the_conduction_band_bottom_percent": {"Zr 4d": 74, "O 2p": 10, "Sr 4d": 5, "Si 3p": 2, "the rest": 10}, "shares_of_the_highest_filled_state_percent": {"O 2p": 99, "the rest": 1}, "shares_of_the_lowest_empty_state_percent": {"Zr 4d": 34, "O 2p": 4, "Si 3p": 2, "Sr 4d": 2, "the rest": 59}}, "structure": {"cell": {"a": 6.632, "c": 10.071}, "sites": [["Sr", "2a", 0, 0, 0], ["Zr", "2c", "1/3", "2/3", 0], ["Si", "6k", 0.4323, 0.0531, 0.25], ["O", "6k", 0.4202, 0.2929, 0.25], ["O", "12l", 0.0866, 0.3917, 0.1162]], "relaxed_in": "r²SCAN", "starting_structure": "a guess, made by putting other elements into a known structure and scaling its cell"}, "ground_state": {"method": "r²SCAN", "program": "our DFT code", "energy_above_hull_meV_per_atom": 10, "magnetic_order": "none"}, "run_times": {"this_property": ["Our DFT code, r²SCAN single point with density of states, 2 runs (28 atoms, 75 k-points, 600-point k-mesh for the density of states): 38 to 45 s each on 16 vCPUs (AMD EPYC).", "Of these, the runs added for the analysis of the shells (methods run: r²SCAN) used 12 vCPU-minutes.", "Of these, the runs added for the analysis of the band edges (methods run: r²SCAN) used 10 vCPU-minutes.", "A calculation may also rest on runs that weren't added for it."]}}